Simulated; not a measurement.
{"series": "Selective deposition: Ru(PhEt)(Et-chd) [(1-ethyl-1,4-cyclohexadiene)(ethylbenzene)ruthenium] on a layer of each inhibitor on bare Cu(111)", "what_changes": "the inhibitor", "about": "These values are gathered from the members' own records, and the series may have further members that aren't given here. A pair of members is compared in the methods that have both. The methods disagree on it if two put it in opposite orders, each by more than any stated margin, and it's otherwise too close to tell if one is within that margin. Signs are counted likewise. A percentage is null where the mean size is within the margin. Agreement between methods doesn't show that they're right.", "quantities": [{"quantity": "the whole precursor's adsorption energy on the full layer, in eV", "methods_and_checks": ["Plane-wave PAW DFT on slabs in the DFT code. Learned potentials proposed the structures, r²SCAN+rVV10 converged them, and any other method is a single point on those. Energies have no zero-point terms. Each member has the fastest of its searched reactions, by transition-state theory at 250 °C and 10 Pa, so the sort can change along the series. A product can fall back until its by-product leaves, or until a further step uses it up, which is assumed to take a second. An H atom that splits off an arriving molecule on a metal is assumed not to return. The layer is one packing in a small periodic cell, on an ideal slab, and a missing molecule repeats in every cell. A real layer has a range of gaps, and boundaries and dirt, and can spread aside to make room. A co-reactant can also change it, as by hydrolysing a silane's remaining ligands. So these numbers don't say whether a real film grows. No barrier in a layer has been checked against a measurement. Forty cases on layers were searched again, from another seed and with twice the effort. In r²SCAN+rVV10, 76 bound states moved by 0.06 eV on average (5% of the binding), and three were lower by 0.2 to 0.9 eV. 126 reactions' tops moved by 0.15 eV (13% of their mean distance from the gas's level): 12 were lower by 0.2 to 1.3 eV, and 14 higher by 0.2 to 1.0. So the fastest rate at 250 °C moved over a hundredfold on 17 of 75 faces. Both searches share their potentials and their rules for sites, and can miss the same path. These are calculated steps on ideal slabs, and no forecast of whether or where a film grows, even where the methods agree. A rule that we built on such steps called 22 of 50 published cases of selective deposition rightly (44%), where always saying “no selectivity” gets 25."], "members": [{"member": "AcOH [acetic acid]", "r²SCAN+rVV10": -0.61, "rev-vdW-DF2": -0.5, "optB88-vdW": -0.78}]}, {"quantity": "the energy of the fastest reaction's top on the full layer, from the reactants, in eV"}, {"quantity": "the whole precursor's adsorption energy on the layer with one molecule missing, in eV", "methods_and_checks": ["Plane-wave PAW DFT on slabs in the DFT code. Learned potentials proposed the structures, r²SCAN+rVV10 converged them, and any other method is a single point on those. Energies have no zero-point terms. Each member has the fastest of its searched reactions, by transition-state theory at 250 °C and 10 Pa, so the sort can change along the series. A product can fall back until its by-product leaves, or until a further step uses it up, which is assumed to take a second. An H atom that splits off an arriving molecule on a metal is assumed not to return. The layer is one packing in a small periodic cell, on an ideal slab, and a missing molecule repeats in every cell. A real layer has a range of gaps, and boundaries and dirt, and can spread aside to make room. A co-reactant can also change it, as by hydrolysing a silane's remaining ligands. So these numbers don't say whether a real film grows. No barrier in a layer has been checked against a measurement. Forty cases on layers were searched again, from another seed and with twice the effort. In r²SCAN+rVV10, 76 bound states moved by 0.06 eV on average (5% of the binding), and three were lower by 0.2 to 0.9 eV. 126 reactions' tops moved by 0.15 eV (13% of their mean distance from the gas's level): 12 were lower by 0.2 to 1.3 eV, and 14 higher by 0.2 to 1.0. So the fastest rate at 250 °C moved over a hundredfold on 17 of 75 faces. Both searches share their potentials and their rules for sites, and can miss the same path. These are calculated steps on ideal slabs, and no forecast of whether or where a film grows, even where the methods agree. A rule that we built on such steps called 22 of 50 published cases of selective deposition rightly (44%), where always saying “no selectivity” gets 25."], "members": [{"member": "AcOH [acetic acid]", "r²SCAN+rVV10": -0.75, "rev-vdW-DF2": -0.58, "optB88-vdW": -0.87}]}, {"quantity": "the energy of the fastest reaction's top on the layer with one molecule missing, from the reactants, in eV"}]}